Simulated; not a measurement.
{"material": "I-43d Sc₄C₃(100) on P-42₁m AgYTe₂(001)", "family": "junctions of semiconductors and insulators", "design": {"substrate": "AgYTe2", "film": "Sc4C3", "fit": 1}, "method": "One abrupt interface between two stoichiometric slabs in vacuum, at 0 K, with the film strained to the substrate. Indices are on the axes of each space group's standard setting. Each crystal was relaxed beforehand in r²SCAN+rVV10 in VASP. The learned potential PET-MAD ranked its faces and endings, and with D3 chose the arrangement, and but for magnetic metals and some other magnets set the film's thinning and inner displacements and each slab's far face, which DFT holds as they are. r²SCAN+rVV10 in our DFT code (PAW, 480 eV, dipole correction) relaxed up to 6 Å on each side of the interface, and the same atoms of each slab alone, for up to three pairs of endings. The values are those of the pair with the highest work of separation less the cost of its two cuts, which is the potential's less what the bare slabs gain in DFT. That pair's bare film is then compared, by its shape, with a table, made once beforehand, of the substrates that this library's calculations relaxed for the same cut of its face. Here the most like of them lies clearly above the lowest in a cell that tiles this one, of those with no more paired anions. So the film is also started from that lowest slab, strained to fit, and relaxed and run in the same way as the search's. It ends 0.25 J/m² lower, so the work of separation, the film's bare levels and the dipole are that film's. The field that carries the film's band edges to the interface in the joined cell is still fitted with the search's own film. Band edges are those of the unstrained bulk crystals in HSE06, plus any spin–orbit shift, lined up by the atoms' potentials in each slab's middle, and followed to the interface along any field there. The spin–orbit shifts of AgYTe₂ are from r²SCAN in VASP.", "check_against_measurements": {"summary": "The valence offsets were compared with published measurements on 103 pairs, whatever face was measured, and the conduction offsets on 40, many of them derived from measured gaps. They were 0.91 and 0.93 eV off (root mean square). Half of the valence offsets were within 0.38 eV, but 19 missed by over 1 eV, and the worst by 3.9 eV. Sorted afterwards, those with a face that is said to be made neutral by a partly filled plane, or with a warning of a field, did no better than predicting no change, and those with a gap of over 6 eV were about 1.2 eV off. The work and the dipole are unchecked. About a fifth of the library was added after this comparison: most of its magnets, ordered alloys and semimetals, every crystal of over 24 atoms, and those with Pr, Nd or a noble gas.", "properties": {"valence offset": {"bar": "missed, with a mean error in a change of 0.92 eV, against a bar of 0.35 and 1.76 for predicting no change", "least_change_taken_as_resolved": "0.95 eV"}, "conduction offset": {"bar": "missed, with a mean error in a change of 0.70 eV, against a bar of 0.35 and 1.42 for predicting no change", "least_change_taken_as_resolved": "0.95 eV"}}}, "warnings": ["Nothing tests how far the two crystals would react in time, or whether this interface could be grown. Other faces, endings or oxygen contents can give very different values."], "caution": "Some of these results are doubtful; see the notes after them.", "substrate": {"formula": "AgYTe2", "space_group": "P-42_1m", "lattice_lengths_A": [7.124, 7.124, 4.634], "face": "(001)", "cells_in_the_ending": 1, "outer_planes_before_relaxing": "Te₂, Y at 0.4 Å, Ag₂ at 1.3 Å, Y at 2.3 Å", "on_the_relaxed_bare_face": "each element's outermost atom lies at a depth of 0.0 Å for Te, 0.9 Å for Y and 1.4 Å for Ag", "hse06_gap_eV": 1.42, "r2scan_rvv10_gap_without_spin_orbit_coupling_eV": 1.08, "spin_orbit_coupling_included": true, "bare_ionisation_energy_eV": 5.09, "bare_electron_affinity_eV": 3.67}, "film": {"formula": "Sc4C3", "space_group": "I-43d", "lattice_lengths_A": [7.194, 7.194, 7.194], "face": "(100)", "cells_in_the_ending": 1, "outer_planes_before_relaxing": "C, Sc₂ at 0.4 Å, C at 0.9 Å, Sc₂ at 1.4 Å (the cut goes through a plane of C₂, and leaves it partly filled, with C)", "on_the_relaxed_bare_face": "each element's outermost atom lies at a depth of 0.0 Å for Sc and 0.9 Å for C", "note": "The lattice lengths are the unstrained crystal's, and the bare levels the strained film's.", "hse06_gap_eV": 0.97, "r2scan_rvv10_gap_without_spin_orbit_coupling_eV": 0.53, "spin_orbit_coupling_included": false, "bare_ionisation_energy_eV": 3.12, "bare_electron_affinity_eV": 2.15}, "fit": "1 cell of Sc₄C₃(100) on 1 of AgYTe₂(001), in 50.8 Å² and 131 atoms; the film is strained by −1.0% and −1.0% in the plane and +0.7% along its normal", "values": {"valence_offset_eV": 1.11, "conduction_offset_eV": 0.66, "work_of_separation_J_per_m2": null, "shortest_distance_across_A": 2.25, "interface_dipole_eV": -0.86, "alignment": "staggered (type II), with the lower conduction edge in AgYTe₂ and the higher valence edge in Sc₄C₃"}, "standard_errors": {"valence_offset_eV": 0.2, "conduction_offset_eV": 0.2, "interface_dipole_eV": 0.2}, "definitions": {"valence_offset_eV": "The film's valence edge less the substrate's.", "conduction_offset_eV": "The film's conduction edge less the substrate's.", "work_of_separation_J_per_m2": "The energy to part the interface into two relaxed slabs, with the film still strained.", "shortest_distance_across_A": "The shortest distance between an atom of the substrate and one of the film.", "interface_dipole_eV": "How far joining raises the film's levels against the substrate's, from where a common vacuum level puts them.", "standard_errors": "Rough allowances for tied endings, a field in a slab, charge in r²SCAN's bands or a semimetal's gap on the k-mesh. They aren't statistical, and leave out the method's own error."}, "search": ["AgYTe₂ ends, before relaxing and in one cell of its face, in Te₂, Y at 0.4 Å, Ag₂ at 1.3 Å, Y at 2.3 Å", "Sc₄C₃ ends, before relaxing and in one cell of its face, in C, Sc₂ at 0.4 Å, C at 0.9 Å, Sc₂ at 1.4 Å (the cut goes through a plane of C₂, and leaves it partly filled, with C)"], "other_endings": [], "bonding": "shortest distance across 2.25 Å (C–Y, the film's atom first); contacts within 1.17 times their covalent radii and 0.7 Å of both atoms' shortest: C–Y 3.9 per nm² at 2.25–2.59 Å, C–Ag 2.0 per nm² at 2.33 Å, Sc–Ag 2.0 per nm² at 2.82 Å, Sc–Te 11.8 per nm² at 2.88–3.27 Å", "structure": {"cell_A": [[7.124, 0.0, 0.0], [0.0, 7.124, 0.0], [0.0, 0.0, 60.48]], "symbols": "Te Te Y Ag Ag Y Te Te Te Te Y Ag Ag Y Te Te Te Te Y Ag Ag Y Te Te Te Te Y Ag Ag Y Te Te Te Te Y Ag Ag Y Te Te C Sc Sc C Sc Sc C C Sc Sc C Sc Sc C C Sc Sc C Sc Sc C C Sc Sc C Sc Sc C C Sc Sc C Sc Sc C C Sc Sc C Sc Sc C C Sc Sc C Sc Sc C C Sc Sc C Sc Sc C C Sc Sc C Sc Sc C C Sc Sc C Sc Sc C C Sc Sc C Sc Sc C C Sc Sc C Sc Sc C C Sc Sc C Sc Sc C", "substrate_atoms": 40, "positions_from_the_learned_potential_A": [[2.02, 1.55, 7.46], [5.11, 5.59, 7.46], [7.12, 3.57, 8.32], [0.0, 0.0, 8.82], [3.56, 3.57, 8.81], [3.56, 0.0, 9.62], [1.51, 5.08, 10.29], [5.61, 2.05, 10.29], [2.12, 1.44, 12.15], [5.0, 5.68, 12.15], [0.0, 3.56, 12.54], [0.0, 0.0, 13.48], [3.56, 3.56, 13.48], [3.56, 0.0, 14.42], [1.44, 5.0, 14.8], [5.68, 2.12, 14.8], [2.12, 1.44, 16.79], [5.0, 5.68, 16.79], [0.0, 3.56, 17.17], [0.0, 0.0, 18.11], [3.56, 3.56, 18.11], [3.56, 0.0, 19.05], [1.44, 5.0, 19.44], [5.68, 2.12, 19.44], [2.12, 1.44, 21.42], [5.0, 5.68, 21.42], [0.0, 3.56, 21.81], [0.0, 0.0, 22.75], [3.56, 3.56, 22.75], [3.56, 0.0, 23.68], [1.43, 5.03, 24.03], [5.64, 2.14, 24.04], [2.03, 1.41, 25.89], [5.18, 6.06, 26.36], [7.01, 3.63, 26.29], [0.15, 0.42, 27.63], [3.56, 3.78, 25.89], [3.03, 0.24, 28.78], [1.92, 4.62, 28.18], [5.06, 2.5, 28.74], [4.32, 5.8, 52.46], [5.29, 4.04, 53.02], [2.06, 5.74, 52.59], [0.12, 4.65, 52.14], [0.05, 2.5, 51.52], [6.36, 6.73, 51.86], [4.95, 2.41, 51.35], [1.43, 0.5, 51.5], [2.83, 2.9, 50.92], [3.65, 0.07, 50.85], [3.06, 4.96, 50.11], [5.21, 4.58, 49.99], [0.94, 5.16, 49.84], [0.54, 3.0, 49.46], [5.94, 6.7, 49.62], [1.05, 0.85, 49.2], [5.36, 1.72, 49.13], [3.2, 1.31, 48.73], [3.46, 6.25, 48.07], [2.78, 3.44, 48.07], [1.32, 5.78, 47.66], [4.93, 4.04, 47.74], [6.32, 6.28, 47.35], [7.04, 3.45, 47.36], [6.68, 1.3, 46.82], [1.7, 0.94, 46.27], [4.54, 1.67, 46.27], [3.98, 6.65, 45.91], [2.25, 3.08, 45.91], [4.53, 4.51, 45.54], [1.7, 5.22, 45.54], [6.68, 4.87, 45.0], [7.04, 2.72, 44.46], [6.32, 7.01, 44.46], [4.9, 2.16, 44.1], [1.34, 0.45, 44.1], [2.75, 2.72, 43.73], [3.48, 7.01, 43.73], [3.12, 4.87, 43.2], [5.26, 4.5, 42.65], [0.97, 5.23, 42.65], [0.42, 3.09, 42.29], [5.82, 6.65, 42.29], [0.97, 0.95, 41.92], [5.26, 1.66, 41.92], [3.12, 1.31, 41.38], [3.48, 6.29, 40.84], [2.76, 3.45, 40.84], [1.34, 5.73, 40.48], [4.9, 4.01, 40.47], [6.32, 6.28, 40.11], [7.04, 3.45, 40.11], [6.68, 1.3, 39.57], [1.7, 0.94, 39.03], [4.54, 1.67, 39.03], [3.98, 6.65, 38.67], [2.25, 3.08, 38.66], [4.53, 4.51, 38.3], [1.7, 5.22, 38.3], [6.68, 4.87, 37.76], [7.04, 2.72, 37.22], [6.32, 7.01, 37.22], [4.9, 2.16, 36.85], [1.34, 0.45, 36.85], [2.75, 2.72, 36.49], [3.48, 7.01, 36.49], [3.12, 4.87, 35.95], [5.26, 4.5, 35.41], [0.97, 5.23, 35.41], [0.41, 3.09, 35.04], [5.8, 6.65, 35.09], [1.0, 0.94, 34.69], [5.28, 1.65, 34.69], [3.15, 1.31, 34.04], [3.5, 6.3, 33.56], [2.72, 3.49, 33.62], [1.37, 5.84, 33.31], [4.83, 4.09, 33.23], [6.34, 6.23, 32.95], [6.97, 3.44, 32.83], [6.53, 1.28, 32.37], [1.63, 0.97, 31.83], [4.43, 1.67, 31.85], [3.85, 6.72, 31.16], [2.12, 3.14, 31.52], [4.52, 4.55, 31.02], [1.64, 5.31, 31.12], [6.64, 4.92, 30.94], [0.52, 2.83, 29.94], [6.22, 6.94, 30.15], [1.03, 0.64, 29.76]], "relaxed_positions_A": [[2.02, 1.55, 7.46], [5.11, 5.59, 7.46], [7.12, 3.57, 8.32], [0.0, 0.0, 8.82], [3.56, 3.57, 8.81], [3.56, 0.0, 9.62], [1.51, 5.08, 10.29], [5.61, 2.05, 10.29], [2.12, 1.44, 12.15], [5.0, 5.68, 12.15], [0.0, 3.56, 12.54], [0.0, 0.0, 13.48], [3.56, 3.56, 13.48], [3.56, 0.0, 14.42], [1.44, 5.0, 14.8], [5.68, 2.12, 14.8], [2.12, 1.44, 16.79], [5.0, 5.68, 16.79], [0.0, 3.56, 17.17], [0.0, 0.0, 18.11], [3.56, 3.56, 18.11], [3.56, 0.0, 19.05], [1.44, 5.0, 19.44], [5.68, 2.12, 19.44], [2.12, 1.44, 21.42], [5.0, 5.68, 21.42], [0.0, 3.56, 21.81], [0.0, 0.0, 22.75], [3.56, 3.56, 22.75], [3.56, 0.0, 23.68], [1.42, 5.02, 24.03], [5.65, 2.15, 24.02], [2.01, 1.41, 25.85], [5.18, 6.06, 26.35], [7.0, 3.61, 26.34], [0.19, 0.32, 27.61], [3.59, 3.79, 25.76], [3.02, 0.23, 28.79], [1.96, 4.59, 28.17], [5.07, 2.47, 28.74], [4.32, 5.82, 52.48], [5.28, 4.06, 53.04], [2.06, 5.76, 52.6], [0.12, 4.66, 52.15], [0.05, 2.52, 51.53], [6.35, 6.74, 51.88], [4.95, 2.43, 51.37], [1.42, 0.51, 51.51], [2.83, 2.92, 50.93], [3.64, 0.09, 50.86], [3.06, 4.97, 50.12], [5.2, 4.59, 50.0], [0.93, 5.17, 49.85], [0.53, 3.01, 49.47], [5.93, 6.71, 49.64], [1.04, 0.86, 49.21], [5.35, 1.74, 49.15], [3.19, 1.32, 48.74], [3.46, 6.26, 48.09], [2.78, 3.45, 48.08], [1.31, 5.8, 47.68], [4.93, 4.06, 47.75], [6.31, 6.3, 47.37], [7.04, 3.46, 47.37], [6.68, 1.32, 46.83], [1.7, 0.95, 46.29], [4.53, 1.68, 46.29], [3.97, 6.66, 45.92], [2.25, 3.1, 45.92], [4.53, 4.52, 45.56], [1.7, 5.24, 45.56], [6.67, 4.88, 45.02], [7.03, 2.74, 44.48], [6.32, 7.03, 44.48], [4.89, 2.18, 44.11], [1.33, 0.46, 44.11], [2.75, 2.74, 43.75], [3.48, 7.03, 43.75], [3.11, 4.88, 43.21], [5.26, 4.52, 42.67], [0.97, 5.25, 42.66], [0.41, 3.1, 42.3], [5.81, 6.66, 42.3], [0.97, 0.96, 41.93], [5.26, 1.68, 41.93], [3.11, 1.32, 41.39], [3.47, 6.3, 40.86], [2.75, 3.46, 40.85], [1.33, 5.74, 40.49], [4.9, 4.02, 40.49], [6.31, 6.3, 40.12], [7.04, 3.46, 40.13], [6.68, 1.32, 39.59], [1.7, 0.95, 39.04], [4.53, 1.68, 39.04], [3.97, 6.66, 38.68], [2.25, 3.1, 38.68], [4.53, 4.52, 38.31], [1.7, 5.24, 38.31], [6.67, 4.88, 37.77], [7.03, 2.74, 37.23], [6.32, 7.03, 37.23], [4.89, 2.18, 36.87], [1.33, 0.46, 36.87], [2.75, 2.74, 36.5], [3.48, 7.03, 36.51], [3.11, 4.88, 35.97], [5.26, 4.52, 35.42], [0.97, 5.25, 35.42], [0.41, 3.1, 35.05], [5.79, 6.66, 35.09], [0.99, 0.95, 34.69], [5.27, 1.67, 34.7], [3.15, 1.32, 34.07], [3.49, 6.3, 33.57], [2.71, 3.49, 33.63], [1.36, 5.87, 33.32], [4.83, 4.11, 33.24], [6.33, 6.25, 32.95], [6.95, 3.46, 32.84], [6.53, 1.29, 32.35], [1.62, 0.96, 31.82], [4.4, 1.68, 31.85], [3.84, 6.73, 31.16], [2.15, 3.14, 31.53], [4.52, 4.55, 31.01], [1.63, 5.31, 31.12], [6.64, 4.92, 30.95], [0.53, 2.83, 29.97], [6.2, 6.96, 30.16], [1.03, 0.63, 29.77]], "largest_force_eV_per_A": 0.037}, "notes_on_the_results": {"warnings": ["Alone, the slab of Sc₄C₃ has states deep in its gap, as a face that isn't fully reconstructed does. Its bare levels, the dipole and the work may therefore be far from a real surface's, and so may the line-up where the crystals hardly bond.", "In r²SCAN's narrower gaps the two crystals' bands overlap, so charge that passes between them may make the offsets too small.", "The joined cell has rearranged, moving an atom of Ag in AgYTe₂ by 1.6 Å, and another search could end elsewhere.", "Alone, the slab of Sc₄C₃ has rearranged, moving an atom of C by 2.2 Å. Its bare levels are that slab's, and the work is measured against it.", "The joined cell is the search's own, and wasn't started again from the lower bare film, so it may not be the lowest. A lower one would have a higher work, and could have another line-up and dipole.", "The comparison with measurements had each search's own bare slabs and joined cell, so it doesn't test a work that is found this way."], "why_null": "Values of work_of_separation_J_per_m2 that aren't known to be sound are left out."}, "run_times": ["structure search with the learned potential PET-MAD and D3 (131 atoms): 321 s on 16 vCPUs (AMD EPYC).", "r²SCAN+rVV10 potentials and edges of a bulk crystal in our DFT code, 2 runs (8 to 14 atoms): 6 to 11 s each on 16 vCPUs (AMD EPYC, Intel Xeon).", "HSE06 band edges of a bulk crystal in our DFT code, 2 runs (8 to 14 atoms): 14 to 19 s each on 16 vCPUs (AMD EPYC).", "r²SCAN+rVV10 relaxation of a slab in our DFT code, 3 runs (40 to 131 atoms): 24 to 349 s each on 16 vCPUs (AMD EPYC, Intel Xeon).", "r²SCAN+rVV10 single point of a slab in our DFT code, 3 runs (40 to 131 atoms): 28 to 463 s each on 16 vCPUs (AMD EPYC, Intel Xeon).", "r²SCAN+rVV10 relaxation of the film that starts from the table's slab in our DFT code (91 atoms): 167 s on 16 vCPUs (Intel Xeon).", "r²SCAN+rVV10 single point of the film that starts from the table's slab in our DFT code (91 atoms): 206 s on 16 vCPUs (Intel Xeon).", "HSE06 band edges of AgYTe₂, at listed points and over the zone, in our DFT code (8 atoms): 19 s on 16 vCPUs (AMD EPYC).", "HSE06 band edges of Sc₄C₃, at listed points and over the zone, in our DFT code (14 atoms): 19 s on 16 vCPUs (Intel Xeon)."]}